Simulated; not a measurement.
{"title": "Ordered monolayers of R–SH (R = 11-aminoundecyl) on bare rutile SnO₂(110)", "method": "Plane-wave PAW DFT in VASP 6.6.1, at 0 K with no vibrations. rev-vdW-DF2 relaxed the structures, and r²SCAN+rVV10, optB88-vdW and BEEF-vdW are single points on those. The three vdW-DFs use VASP's recommended PAW datasets at 500 eV, and r²SCAN+rVV10 harder ones at 600 eV. The single points have real-space projectors, a dipole correction and on a metal a finer mesh of k-points than the relaxations. Smearing is Gaussian, of 0.15 eV on a metal and otherwise 0.03, and energies are extrapolated to none. At each density, rigid molecules with extended chains were packed from random starts, the learned potential PET-MAD-S with D3 relaxed and varied the best of those, and DFT relaxed the lowest few. The free molecule is the lowest of up to four conformers, with its chain extended. A second search on the potential began from the lowest arrangements of the heads and their protons that it had found with ethyl tails.", "known_errors": "This kind of calculation missed our marks against measured monolayers, each of which was compared at its measured density, or else at the one with the lowest energy per molecule. For 33 layers the change of work function was off by 0.5 to 0.6 eV (69 to 87%, by the functional), mostly too negative, which is about as poor as guessing one value. Only 8 of those were measured from a clean face, and there rev-vdW-DF2 was off by 0.4 eV (56%). The tilts of 22 were off by 23° (109%), mostly too large. The thicknesses of 13 were off by 18%, and the densities of 18 by 19%, both mostly too small. The energies are unchecked. A second, harder search of 55 random layers found a packing over 0.1 eV lower for 3 of them, by up to 0.3 eV (16%). It moved their changes of work function, which depend strongly on the packing, by about 0.14 eV (12%) on average, and by up to 1.6 eV. Finer k-points moved 16 layers' energies by at most 0.02 eV (0.3% on average). The layer is a perfect crystal with at most three molecules in its cell, on a flat face. So small a cell can space the heads unevenly, which overstates a layer's crowding. A real layer has disordered chains, domains and pinholes, and may rebuild the face, as thiolates do on Cu, Ag and Au by binding adatoms. The search started from the stated form of the head, with acidic protons free to move, so another form may be lower. No barrier to forming the layer, or to its falling apart, was calculated. The energies leave out the entropy that a gas loses on binding, and any solvent, so they don't by themselves say which density forms. ", "face": {"name": "bare rutile SnO₂(110)", "made": "The slab was cut from the bulk crystal, with 4 trilayers, of which the lowest 2 are held. Its back is bare and relaxed. It keeps the lattice constants of r²SCAN+rVV10, and was relaxed again in each layer's own cell.", "caveat": "Binding on this face changes with the number of layers. On the bare slab, split water is bound about 0.1 eV (6%) more weakly than with five or six."}, "molecule": {"formula": "C₁₁H₂₅NS", "smiles": "SCCCCCCCCCCCN", "R": "11-aminoundecyl"}, "equation": "R–SH → RS* + H*", "notation": "* marks what is on the face, and a negative energy is downhill from the clean face and the gas. The H* is on one of the face's anions. A tilt is from the face's normal, and the thickness runs from the clean face's highest atom to each molecule's highest, both other than H, and is averaged over the cell's molecules. The change of work function is that of the vacuum level over the face, against that under the slab. It leaves out band bending.", "layers": [{"molecules_per_nm²": 4.66, "area_per_molecule_Å²": 21.5, "molecules_in_the_cell": 2, "k_points": "3×3", "energy_of_the_equation_per_molecule_eV": {"rev-vdW-DF2": -2.16, "r²SCAN+rVV10": -2.29, "optB88-vdW": -2.59, "BEEF-vdW": -1.65}, "energy_per_area_in_rev-vdW-DF2_eV_per_nm²": -10.1, "change_of_work_function_eV": {"rev-vdW-DF2": -2.78, "r²SCAN+rVV10": -2.47, "optB88-vdW": -2.78, "BEEF-vdW": -2.61}, "tilt_of_each_tail_degrees": [30, 31], "thickness_Å": 14.5, "gauche_bonds_within_the_cell's_tails": 0, "each_molecule's_bonds_to_the_face_Å": ["S–Sn 2.54", "S–Sn 2.55"], "packings_relaxed_with_the_potential": 466, "DFT's_other_packings_above_it_eV_per_molecule": [0.01, 0.04], "doubts": ["Some of these results are doubtful; see the notes after them."], "notes_on_the_results": {"doubts": ["The layer closes the slab's gap, so electrons pass between the molecules and the slab. These functionals' gaps are too small, so the change of work function may be far off: for a thiol on SnO₂ that transfer made about 1 eV (40%) of it."]}}, {"molecules_per_nm²": 3.11, "area_per_molecule_Å²": 32.2, "molecules_in_the_cell": 2, "k_points": "2×3", "energy_of_the_equation_per_molecule_eV": {"rev-vdW-DF2": -2.73, "r²SCAN+rVV10": -2.96, "optB88-vdW": -3.16, "BEEF-vdW": -2.23}, "energy_per_area_in_rev-vdW-DF2_eV_per_nm²": -8.5, "change_of_work_function_eV": {"rev-vdW-DF2": -1.24, "r²SCAN+rVV10": -1.17, "optB88-vdW": -1.22, "BEEF-vdW": -1.11}, "tilt_of_each_tail_degrees": [59, 52], "thickness_Å": 10.0, "gauche_bonds_within_the_cell's_tails": 0, "each_molecule's_bonds_to_the_face_Å": ["S–Sn 2.51", "S–Sn 2.50"], "packings_relaxed_with_the_potential": 475, "DFT's_other_packings_above_it_eV_per_molecule": [0.04, 0.04]}, {"molecules_per_nm²": 2.33, "area_per_molecule_Å²": 42.9, "molecules_in_the_cell": 1, "k_points": "3×3", "energy_of_the_equation_per_molecule_eV": {"rev-vdW-DF2": -2.89, "r²SCAN+rVV10": -3.14, "optB88-vdW": -3.32, "BEEF-vdW": -2.34}, "energy_per_area_in_rev-vdW-DF2_eV_per_nm²": -6.7, "change_of_work_function_eV": {"rev-vdW-DF2": -1.83, "r²SCAN+rVV10": -1.83, "optB88-vdW": -1.83, "BEEF-vdW": -1.74}, "tilt_of_each_tail_degrees": [66], "thickness_Å": 7.1, "gauche_bonds_within_the_cell's_tails": 0, "each_molecule's_bonds_to_the_face_Å": ["S–Sn 2.50"], "packings_relaxed_with_the_potential": 217, "DFT's_other_packings_above_it_eV_per_molecule": [0.03, 0.04, 0.05]}], "between_the_densities": {"molecules_per_nm²_with_the_lowest_energy_per_molecule": {"rev-vdW-DF2": 2.33, "r²SCAN+rVV10": 2.33, "optB88-vdW": 2.33, "BEEF-vdW": 2.33}, "one_density_is_within_0.05_eV_of_the_lowest_in_every_method": true, "energy_of_each_added_molecule_eV": {"from 2.33 to 3.11 per nm²": {"rev-vdW-DF2": -2.3, "r²SCAN+rVV10": -2.4, "optB88-vdW": -2.7, "BEEF-vdW": -1.9}, "from 3.11 to 4.66 per nm²": {"rev-vdW-DF2": -1.0, "r²SCAN+rVV10": -0.9, "optB88-vdW": -1.5, "BEEF-vdW": -0.5}}, "note": "An added molecule's energy is a small difference between two layers, which magnifies their errors several times."}, "structure_of_one_layer": {"molecules_per_nm²": 4.66, "cell_Å": [[5.242, 3.666, 0.0], [-3.845, 5.499, 0.0], [0.0, 0.0, 48.0]], "atoms_Å": ["O 0.70 4.58 1.00 held", "Sn 2.62 1.83 2.57 held", "Sn 2.01 5.50 2.16 held", "O 3.22 3.77 2.29 held", "O 0.80 7.23 2.29 held", "O 0.70 4.58 3.62 held", "O 2.62 1.83 4.56 held", "Sn 0.70 4.58 5.63 held", "Sn 1.31 0.92 5.90 held", "O 1.25 6.58 5.74 held", "O 2.76 4.42 5.75 held", "O 2.62 1.83 7.17 held", "O 0.70 4.58 7.82", "Sn 2.62 1.84 9.22", "Sn 2.01 5.50 9.15", "O 3.19 3.82 9.23", "O 0.83 7.19 9.23", "O 0.70 4.58 10.53", "O -1.24 7.36 11.29", "Sn 0.71 4.57 12.62", "Sn 1.31 0.92 12.56", "O 1.24 6.60 12.60", "O 2.77 4.41 12.63", "O 2.63 1.82 13.98", "O 3.32 6.41 1.00 held", "Sn 5.24 3.67 2.57 held", "Sn -0.61 3.67 2.16 held", "O 0.59 1.94 2.29 held", "O -1.82 5.39 2.29 held", "O 3.32 6.41 3.62 held", "O 5.24 3.67 4.56 held", "Sn 3.32 6.42 5.63 held", "Sn 3.93 2.75 5.90 held", "O -1.37 4.74 5.74 held", "O 0.14 2.59 5.75 held", "O 5.24 3.67 7.17 held", "O 3.31 6.42 7.82", "Sn 5.24 3.67 9.22", "Sn -0.62 3.67 9.15", "O 0.56 1.98 9.23", "O -1.79 5.36 9.24", "O 3.32 6.42 10.53", "O 1.40 9.16 11.29", "Sn 3.30 6.44 12.63", "Sn 3.93 2.76 12.56", "O -1.38 4.77 12.60", "O 0.15 2.58 12.62", "O 5.24 3.67 13.99", "S 0.50 4.80 15.14", "C 1.47 3.57 16.10", "C 1.36 3.86 17.60", "C 2.66 3.60 18.37", "C 2.54 4.05 19.83", "C 3.86 4.18 20.57", "C 3.68 4.74 21.98", "C 4.98 5.00 22.74", "C 4.73 5.55 24.14", "C 6.01 5.81 24.94", "C 5.70 6.23 26.38", "C 6.93 6.46 27.25", "N 6.53 6.49 28.67", "H 2.51 3.64 15.76", "H 1.08 2.57 15.85", "H 1.09 4.92 17.75", "H 0.54 3.27 18.04", "H 2.95 2.53 18.31", "H 3.48 4.17 17.88", "H 2.03 5.03 19.85", "H 1.87 3.35 20.37", "H 4.37 3.19 20.63", "H 4.54 4.84 20.00", "H 3.04 4.05 22.57", "H 3.11 5.69 21.91", "H 5.60 5.71 22.16", "H 5.56 4.06 22.80", "H 4.14 6.48 24.07", "H 4.10 4.83 24.70", "H 6.61 6.60 24.44", "H 6.63 4.90 24.95", "H 5.09 5.44 26.86", "H 5.07 7.14 26.39", "H 7.44 7.38 26.91", "H 7.65 5.63 27.11", "H 7.24 6.93 29.25", "H 5.66 7.03 28.78", "S -1.80 2.52 15.17", "C -2.60 3.82 16.18", "C -2.34 3.56 17.68", "C -2.00 4.83 18.48", "C -1.60 4.49 19.92", "C -1.01 5.67 20.71", "C -0.53 5.27 22.11", "C 0.08 6.43 22.90", "C 0.59 6.03 24.29", "C 1.15 7.22 25.07", "C 1.74 6.88 26.44", "C 2.19 8.13 27.19", "N 2.90 7.81 28.44", "H -3.68 3.81 15.95", "H -2.17 4.79 15.87", "H -3.22 3.07 18.13", "H -1.51 2.85 17.79", "H -1.16 5.35 17.98", "H -2.85 5.53 18.47", "H -2.48 4.09 20.46", "H -0.86 3.67 19.91", "H -0.16 6.09 20.14", "H -1.76 6.48 20.79", "H 0.21 4.45 22.02", "H -1.38 4.85 22.68", "H -0.67 7.24 23.00", "H 0.92 6.86 22.32", "H -0.23 5.57 24.87", "H 1.37 5.26 24.19", "H 0.35 7.98 25.19", "H 1.94 7.71 24.46", "H 2.59 6.19 26.32", "H 0.98 6.34 27.04", "H 1.30 8.78 27.35", "H 2.88 8.70 26.54", "H 3.03 8.68 28.97", "H 2.33 7.20 29.02", "H 3.08 1.20 14.60", "H 4.81 4.31 14.60"]}, "run_times": ["rev-vdW-DF2 relaxation of a molecule in VASP, with the learned potential PET-MAD-S choosing the steps, 3 runs (38 atoms): 354 to 620 s each on 32 vCPUs (AMD EPYC, Intel Xeon).", "single points of a molecule in VASP, in rev-vdW-DF2, optB88-vdW, BEEF-vdW (38 atoms): 423 s on 32 vCPUs (AMD EPYC).", "single points of a molecule in VASP, in r²SCAN+rVV10 (38 atoms): 360 s on 32 vCPUs (AMD EPYC).", "search over packings with the learned potential PET-MAD-S and D3, 12 runs (66 to 148 atoms): 414 to 1,558 s each on 32 vCPUs (AMD EPYC, Intel Xeon).", "rev-vdW-DF2 relaxation in VASP, with the learned potential PET-MAD-S choosing the steps, 13 runs (72 to 148 atoms): 750 to 6,521 s each on 32 vCPUs (AMD EPYC, Intel Xeon).", "rev-vdW-DF2 relaxation in VASP, with the learned potential PET-MAD-S choosing the steps, 4 runs (48 atoms): 742 to 1,025 s each on 16 vCPUs (AMD EPYC, Intel Xeon).", "single points in VASP, in rev-vdW-DF2, optB88-vdW, BEEF-vdW, 4 runs (72 to 148 atoms): 990 to 3,334 s each on 32 vCPUs (AMD EPYC, Intel Xeon).", "single points in VASP, in r²SCAN+rVV10, 6 runs (48 to 148 atoms): 900 to 3,866 s each on 32 vCPUs (AMD EPYC, Intel Xeon).", "single points in VASP, in rev-vdW-DF2, with spin, 3 runs (86 to 148 atoms): 509 to 1,362 s each on 32 vCPUs (Intel Xeon).", "single points in VASP, in rev-vdW-DF2, optB88-vdW, BEEF-vdW, 2 runs (48 atoms): 1,268 to 2,372 s each on 16 vCPUs (AMD EPYC, Intel Xeon).", "search over packings with the learned potential PET-MAD-S and D3, 6 runs (57 to 86 atoms): 161 to 580 s each on 16 vCPUs (AMD EPYC, Intel Xeon)."]}